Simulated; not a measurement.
{"formula": "TlBa3IrO6", "space_group": "R-3c", "property": "effective masses", "method": {"name": "r²SCAN without spin–orbit coupling or phonons, as the bare bands' conductivity masses, averaged over each edge's carriers at 300 K", "program": "The DFT code and BoltzTraP2 26.3.1"}, "notes": ["A carrier's mass is the harmonic mean over directions.", "The distance to the next band is the least at one k-point, among the states within 0.1 eV of the edge.", "Spin–orbit coupling on its heavy atoms can change the masses markedly.", "Coordinates of k are in the reciprocal axes of the conventional cell."], "caution": "Some of these results are doubtful; see the notes after them.", "values": {"electron_mass_mₑ": 0.87, "electron_masses_by_direction_mₑ": {"in the ab plane": 0.83, "along c": 0.99}, "electron_density_of_states_mass_mₑ": 0.83, "effective_density_of_conduction_states_at_300_K_per_cm3": 1.9e+19, "conduction_bottom_at": "Γ", "distance_to_the_next_conduction_band_eV": 0.12, "hole_mass_mₑ": 2.6, "hole_masses_by_direction_mₑ": {"in the ab plane": 7.9, "along c": 1.1}, "hole_density_of_states_mass_mₑ": 6.0, "effective_density_of_valence_states_at_300_K_per_cm3": 3.7e+20, "valence_top_at": "zone-boundary point k = (0, 0.5, 1)", "distance_to_the_next_valence_band_eV": 0.0}, "structure": {"cell": {"a": 10.06, "c": 12.36}, "sites": [["Tl", "6a", 0, 0, 0.25], ["Ba", "18e", 0.3624, 0, 0.25], ["Ir", "6b", 0, 0, 0], ["O", "36f", 0.0148, 0.1649, 0.3937]], "relaxed_in": "r²SCAN", "starting_structure": "a guess, made by putting other elements into another crystal's structure, and relaxing or resizing it with learned potentials"}, "ground_state": {"method": "r²SCAN", "program": "dft", "energy_above_hull_meV_per_atom": 0, "magnetic_order": "none"}, "notes_on_the_results": {"notes": ["The gap of these bands, 0.55 eV, is well under HSE06's with spin–orbit coupling, 1.17, so their edges may be other states than the real ones, or have other shapes.", "The remaining notes are on the crystal's structure and ground state.", "In our tests on compounds of Rh, Ir, Pd, Pt or Au with oxygen or a halogen, so narrow a gap in r²SCAN was typically 45 to 65% narrower than HSE06's, which may itself be too wide."], "on_the_method": {"known_error": "These bands' gap is far from HSE06's, which our tests don't cover, and a light band's mass can then be off by a factor of two or more."}}, "run_times": {"this_property": ["r²SCAN single point with band energies, 6 runs (22 atoms, 54 k-points): from 7 s (bands at 34 k-points) to 38 s (bands at 320 k-points) on 16 vCPUs (Intel Xeon), summing to 2.1 min.", "BoltzTraP2, band interpolation and Boltzmann transport (22 atoms, 7 bands, 416 irreducible k-points): 8 s on 4 vCPUs (AMD EPYC).", "Together these used 34 vCPU-minutes."]}}